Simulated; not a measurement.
{"series": "On oxides, GeCl₄ converts the oxide: a metal atom leaves with Cl ligands, and the rest of the reagent stays", "what_changes": "the surface", "about": "These values are gathered from the members' own records, and the series may have further members that aren't given here. A pair of members is compared in the methods that have both. The methods disagree on it if two put it in opposite orders, each by more than any stated margin, and it's otherwise too close to tell if one is within that margin. Signs are counted likewise. A percentage is null where the mean size is within the margin. Agreement between methods doesn't show that they're right.", "quantities": [{"quantity": "the energy of the conversion, in eV", "methods_and_checks": ["A model of a step in thermal atomic layer etching. Materials and reagents are varied systematically, so this pair needn't be a known or workable etch. Each value is the energy of its equation's right side less the left, so a large positive one is a very unfavourable step. What isn't in square brackets is a gas. Each gas is the one written molecule, though some would condense or form dimers, as those of Al and Ga do strongly. A conversion counts from the free reagent and the bare surface, so it includes the binding of all that stays. The merely adsorbed reagent may lie far lower, so a negative value doesn't show that the oxide is etched. Plane-wave PAW DFT, with no zero-point terms. Learned potentials proposed the structures, r²SCAN+rVV10 converged them, and any other method is a single point on those. RPBE has no dispersion term, so can put a state that dispersion binds, as it does a large adsorbed molecule, far too high. This sort of step hasn't been checked against measurements on surfaces. With two or more ligands on the atom, one search alone can miss a far lower form. "], "members": [{"member": "amorphous SiO₂ with 1.4 free OH per nm²", "note": "[surface] + GeCl₄ → [converted surface] + SiCl₄. The reacting Si is in a strained three-membered ring, so it's probably more reactive than most of a silica surface. The whole face can rebuild to a lower form. Its own record lists a doubt.", "r²SCAN+rVV10": 1.69, "HSE06-D3(BJ)": 1.67, "rev-vdW-DF2": 1.69, "RPBE": 1.58, "ωB97M-V": 1.7}, {"member": "bare MgO(100)", "note": "[surface] + GeCl₄ → [converted surface, 2 Cl] + MgCl₂.", "r²SCAN+rVV10": 0.49, "HSE06-D3(BJ)": 0.41, "rev-vdW-DF2": 0.6, "RPBE": 0.86, "ωB97M-V": 0.44}, {"member": "bare bixbyite In₂O₃(111)", "note": "[surface] + GeCl₄ → [converted surface, 1 Cl] + InCl₃.", "r²SCAN+rVV10": -0.83, "HSE06-D3(BJ)": -0.87, "rev-vdW-DF2": -0.82, "RPBE": -0.74, "ωB97M-V": -0.97}, {"member": "bare bixbyite Y₂O₃(111)", "note": "[surface] + GeCl₄ → [converted surface, 1 Cl] + YCl₃.", "r²SCAN+rVV10": -0.68, "HSE06-D3(BJ)": -0.58, "rev-vdW-DF2": -0.39, "RPBE": -0.5, "ωB97M-V": -0.79}, {"member": "bare monoclinic HfO₂(-111)", "note": "[surface] + GeCl₄ → [converted surface] + HfCl₄.", "r²SCAN+rVV10": 2.46, "HSE06-D3(BJ)": 2.58, "rev-vdW-DF2": 2.34, "RPBE": 1.94, "ωB97M-V": 2.61}, {"member": "bare monoclinic ZrO₂(-111)", "note": "[surface] + GeCl₄ → [converted surface] + ZrCl₄.", "r²SCAN+rVV10": 2.3, "HSE06-D3(BJ)": 2.52, "rev-vdW-DF2": 2.24, "RPBE": 1.8, "ωB97M-V": 2.51}, {"member": "bare rutile SnO₂(110)", "note": "[surface] + GeCl₄ → [converted surface] + SnCl₄. Its own record lists a doubt.", "r²SCAN+rVV10": 0.32, "HSE06-D3(BJ)": 0.4, "rev-vdW-DF2": 0.05, "RPBE": -0.16, "ωB97M-V": 0.35}, {"member": "bare rutile TiO₂(110)", "note": "[surface] + GeCl₄ → [converted surface] + TiCl₄. Its own record lists a doubt.", "r²SCAN+rVV10": 0.94, "HSE06-D3(BJ)": 1.23, "rev-vdW-DF2": 0.92, "RPBE": 0.88, "ωB97M-V": 1.14}, {"member": "bare wurtzite ZnO(10-10)", "note": "[surface] + GeCl₄ → [converted surface, 2 Cl] + ZnCl₂.", "r²SCAN+rVV10": -1.72, "HSE06-D3(BJ)": -1.88, "rev-vdW-DF2": -1.62, "RPBE": -1.44, "ωB97M-V": -1.96}, {"member": "bare α-Al₂O₃(0001)", "note": "[surface] + GeCl₄ → [converted surface, 1 Cl] + AlCl₃.", "r²SCAN+rVV10": -0.37, "HSE06-D3(BJ)": -0.36, "rev-vdW-DF2": -0.24, "RPBE": -0.22, "ωB97M-V": -0.4}, {"member": "bare β-Ga₂O₃(010)", "note": "[surface] + GeCl₄ → [converted surface, 1 Cl] + GaCl₃. In the converted surface, 1 of the surface's own O has changed site. That state's energy includes this, on which the methods can differ much. The whole face can rebuild to a lower form.", "r²SCAN+rVV10": -1.42, "HSE06-D3(BJ)": -1.63, "rev-vdW-DF2": -1.39, "RPBE": -1.64, "ωB97M-V": -1.57}], "agreement": {"margin": 0.03, "all methods but RPBE": {"on_each_member's_sign": {"agree": 11, "disagree": 0}, "on_each_pair's_order": {"agree": 54, "disagree": 0, "too_close_to_tell": 1}}, "all methods": {"on_each_member's_sign": {"agree": 10, "disagree": 1}, "on_each_pair's_order": {"agree": 52, "disagree": 1, "too_close_to_tell": 2}}, "HSE06-D3(BJ) against r²SCAN+rVV10": {"on_each_member's_sign": {"agree": 11, "disagree": 0}, "on_each_pair's_order": {"agree": 54, "disagree": 0, "too_close_to_tell": 1}, "mean_difference": 0.0282, "mean_absolute_difference_as_percent_of_the_mean_size": 10.1, "mean_absolute_difference_in_changes_between_members_as_percent_of_their_mean_size": 10.5}, "rev-vdW-DF2 against r²SCAN+rVV10": {"on_each_member's_sign": {"agree": 11, "disagree": 0}, "on_each_pair's_order": {"agree": 55, "disagree": 0}, "mean_difference": 0.0182, "mean_absolute_difference_as_percent_of_the_mean_size": 8.6, "mean_absolute_difference_in_changes_between_members_as_percent_of_their_mean_size": 9.7}, "ωB97M-V against r²SCAN+rVV10": {"on_each_member's_sign": {"agree": 11, "disagree": 0}, "on_each_pair's_order": {"agree": 55, "disagree": 0}, "mean_difference": -0.0109, "mean_absolute_difference_as_percent_of_the_mean_size": 10.0, "mean_absolute_difference_in_changes_between_members_as_percent_of_their_mean_size": 10.2}, "RPBE against r²SCAN+rVV10": {"on_each_member's_sign": {"agree": 10, "disagree": 1}, "on_each_pair's_order": {"agree": 53, "disagree": 1, "too_close_to_tell": 1}, "mean_difference": -0.0745, "mean_absolute_difference_as_percent_of_the_mean_size": 22.4, "mean_absolute_difference_in_changes_between_members_as_percent_of_their_mean_size": 22.1}}}]}